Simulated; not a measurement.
{"film": "amorphous In–Ge oxide (In:Ge = 5:1)", "defect": "one H in an oxygen vacancy", "series": "Single H atoms in oxygen vacancies in amorphous In–Ge oxide (In:Ge = 5:1), from site to site", "method": "Plane-wave PAW DFT in our DFT code, at the one k-point (¼, ¼, ¼) and at the film's own fixed lattice. r²SCAN found the structures, with the middle of a smooth cutoff at 330 eV in the searches and then at 540 eV. HSE06, DD-PBE0 and HISS are single points at those structures, at 510 eV. DD-PBE0 has 1/ε∞ = 0.26 of exact exchange, by the film's calculated ε∞, and HISS is a double range-separated hybrid. An even number of electrons was relaxed without spin, and then tested for a lower magnetic state in r²SCAN, but in the hybrids only at saddles with a narrow gap. \"HSE06, relaxed\" is no single point, but has each structure converged again in HSE06. At each charge DFT relaxed starting structures about the site, and for a full shell that stayed there a learned potential proposed more. The lowest form at the site was taken, which needn't be the lowest in the cell. Where hops were searched, it then settled, step by step, into any lower minimum that it reaches with its electrons kept, either over less than 0.2 eV or, if that minimum is no hop away, by a way no higher than its lowest hop. Values are for the settled form unless they say otherwise. Only forms with the H on metal were searched, and a hydroxyl beside trapped electrons may lie lower, as one did by 1.1 eV in r²SCAN in a cell of amorphous SnO₂. Further electrons count as the defect's if a metal within 4.2 Å of the H has a good share of them, so their trap may be a new bond beside it. Some starts at −1 moved metals, an O or the H by 1 to 3 Å to make room for one, and how fast such a form arises is unknown. The learned potential followed up only the first round of those starts, and only where that gave a new or lower form. A hop moves an O or H by over 1.5 Å to another site, or changes what an H is bonded to. It keeps any trapped electrons at every minimum and saddle on its way, and in r²SCAN has a barrier back of at least 0.15 eV. Its barrier is r²SCAN's highest saddle over the start, with no zero-point energy or correction for images. Where it has several, those within 0.1 eV of that one were tested too, and some lower ones, as where its prefactor is large. Its rate adds the waiting time over any of them that lengthens the wait by a quarter or more in some method. An untested one may still be the slowest. A rate is along that one way, and counts no time in any minimum but the start. A hop's end may fall further. A single hop may be undone, so these aren't the activation energies of diffusion. Climbing-image nudged elastic bands (NEBs) ran towards the likeliest neighbouring minima. A saddle was sought at each hump, and any that converged was relaxed down both sides, until saddles, or NEBs with no hump, joined the two ends, or a few rounds had run. The lowest hops found are given, with each sort of end in turn. Rates are from harmonic transition-state theory with quantum modes and no thermal expansion, times Skodje and Truhlar's tunnelling factor for a parabolic barrier. A prefactor is one saddle's rate divided by exp(−barrier/kT), so it includes the zero-point energy, which the barrier leaves out. Every method's rate has r²SCAN's prefactor, in which any other mode within 15 cm⁻¹ of zero counts as 15. The modes are the whole cell's, at the lower cutoff. Structures and charges are r²SCAN's. A metal counts as bonded to O and to H within 2.65 and 2.45 Å for In and 2.35 and 2.1 Å for Ge. A bond to O is broken or made if it passes that by 0.15 Å on both sides. Coordinates are in Å from the O, the vacant site, the H or the middle of two H.", "film's_making": "The film is modelled by 6 cubic and periodic cells of 155 atoms, with no surface and no hydrogen of their own. They're fully oxidised (In at +3, Ge at +4), so no cation dopes them, and they have no carriers. A learned potential cooled each from a melt, at 30 K/ps from 1,900 to 700 K, at no pressure. Its cations began mixed at random, and cells so small can't show whether they would separate. 1 more of this film's cells was dropped for beginning to crystallise. r²SCAN relaxed the cells to zero pressure, though a cube keeps a shear stress, mostly of 1 to 2 GPa, and aged them: it put a vacancy (neutral, and +2) or a proton at each O, or a hydride beside each metal atom, relaxed, undid that and relaxed again, and kept forms that were over 0.04 eV lower with no O–O or metal–metal bond. A wider search can still find lower ones. A sputtered or ALD film isn't made so, and its structure may differ.", "known_errors": "A random sample of defects was repeated, across some tens of amorphous oxides of In or Sn with various other cations. At the same structures, 55 r²SCAN barriers differed in VASP by 0.04 eV (root mean square; 5% of their mean). Against the RPA at the same structures, 227 barriers differed by 14% of their mean in r²SCAN, 8% in HSE06, 7% in DD-PBE0 and 18% in HISS (root mean squares). On average r²SCAN's were 7% lower, and HISS's 7% higher. The following tests are of the same methods in amorphous In–Ga–Zn oxides, and not in this film. At 34 sites r²SCAN's search was repeated with twice the effort and another seed. Of their 50 lowest barriers, 37 stayed within 0.05 eV. The rest moved by a median of 24%, and three several-fold, mostly as the defect began in another form. At the full cutoff and with opposite finite differences, 12 hops' r²SCAN prefactors moved by 0.08 of a decade (root mean square; 20%), but the harmonic approximation itself wasn't tested. Converged again in cells eight times as large, in r²SCAN at the lower cutoff, 61 barriers moved by 0.10 eV (root mean square; 12% of their mean), and most where the defect rearranges the film widely. Nine more had saddles whose filled level lay over r²SCAN's conduction edge or within 0.3 eV of it, and at least four of those ionised. Even with their electrons kept at the defect, the nine fell by 25% on average (17% in HSE06 at those structures), and two by over 75%.", "lab_check": "Nothing that this method gives for defects in this film has been checked against measurements. Against six measured amorphous oxides with Sn or Mg, HSE06's gaps were on average 31% too narrow, and HISS's and DD-PBE0's 12 and 15% off (root mean squares). What follows is of the same method in oxides of In, Ga and Zn alone. We found no measured barrier or rate that is known to be this defect's, so these values are unchecked. Models of films' anneals and transistors' drift that were built on like calculations have missed their tests against measurements.", "cell": {"atoms": "In50 Ge10 O95", "side_Å": 12.67, "film's_density_g/cm³": 6.45}, "site": "cell 4, site 139 (In2Ge), an O that was chosen at random, apart from its cell's others", "charges": [{"charge": "+1", "start": {"vacant_O_site_in_the_perfect_film": {"its_metals_(and_how_many_O_each_has)": "Ge at 1.77 Å (4 O), In at 2.04 Å (4 O), In at 2.28 Å (6 O)", "Bader_charge_e": -1.27, "electron's_potential_energy_over_the_mean_at_O_eV": -0.46}, "hydrogen_is": "H on metal", "hydrogen": [{"nearest_O_Å": 2.372, "its_metals": "Ge at 1.53 Å (3 O), In at 2.43 Å (5 O)", "Bader_charge_e": -0.36}]}, "search": "36 relaxations at neighbouring places, 39 NEBs and 51 saddles", "ionising": "It can give electrons to the conduction band, as it becomes a hydroxyl. In r²SCAN the lowest such way found has its top 1.06 eV over the start. That is only an upper bound, and has no rate, since the band lies well over its true edge at this k-point.", "hops": [{"hop": "from H on metal to a hydroxyl", "saddles_on_the_way": 1, "H_moves_Å": [1.98], "film's_change": {"furthest_move": "In by 0.96 Å", "move_over_0.5_Å": "1 In", "bonds_broken": "1 In–O", "bonds_made": "2 In–O"}, "saddle": {"its_unstable_mode_moves_most": "H", "hydrogen": [{"nearest_O_Å": 1.473, "its_metals": "Ge at 1.66 Å (3 O)", "Bader_charge_e": 0.07}], "atoms_within_3.5_Å_of_the_moving_H_xyz": "H 0.00 0.00 0.00; O 0.22 -1.45 0.09; Ge 0.98 1.33 -0.08; O -2.50 -0.04 0.17; O 2.14 0.68 1.21; O 1.75 1.18 -1.69; In -1.67 -2.33 0.43; In 2.28 -1.50 1.03; In -1.88 0.54 2.19; O -1.50 0.13 -2.55; O -0.02 0.45 3.09; In 0.63 -2.57 -1.75; O 1.01 3.10 -0.21; In 0.36 0.81 -3.34; In -2.72 1.50 -1.53", "imaginary_wavenumber_cm⁻¹": 1056}, "end": {"hydrogen_is": "a hydroxyl", "hydrogen": [{"nearest_O_Å": 0.972, "next_O_Å": 2.38, "between_those_O_Å": 3.03, "nearest_O's_metals": "In at 2.16 Å (6 O), In at 2.30 Å (5 O), In at 2.39 Å (6 O)", "Bader_charge_e": 0.57}], "trapped_electrons": {"of_the_highest_filled_level": "Ge with 3 O has 19% (and gains 0.88 e), In with 4 O has 11% (and gains 0.28 e)", "closest_of_those_metals": "Ge–In at 2.74 Å, against 3.35 in the perfect film"}}, "end_over_the_start_eV": {"r²SCAN": -0.48, "HSE06": -0.49, "DD-PBE0": -0.48, "HISS": -0.34, "HSE06, relaxed": -0.48}, "barrier_eV": {"r²SCAN": 0.69, "HSE06": 0.79, "DD-PBE0": 0.81, "HISS": 1.02, "HSE06, relaxed": 0.8}, "barrier's_range_across_methods": {"eV": 0.33, "percent_of_their_mean": 40}, "zero-point_change_eV": -0.09, "rates": {"100 °C": {"prefactor_THz": 230.0, "log10_of_the_rate_per_second": {"r²SCAN": 5.1, "HSE06": 3.6, "DD-PBE0": 3.4, "HISS": 0.6, "HSE06, relaxed": 3.6}, "range_in_decades": 4.4, "H's_rate_over_D's": 3.0}, "250 °C": {"prefactor_THz": 90.0, "log10_of_the_rate_per_second": {"r²SCAN": 7.3, "HSE06": 6.3, "DD-PBE0": 6.1, "HISS": 4.1, "HSE06, relaxed": 6.2}, "range_in_decades": 3.2, "H's_rate_over_D's": 2.1}, "400 °C": {"prefactor_THz": 60.0, "log10_of_the_rate_per_second": {"r²SCAN": 8.6, "HSE06": 7.8, "DD-PBE0": 7.7, "HISS": 6.2, "HSE06, relaxed": 7.8}, "range_in_decades": 2.5, "H's_rate_over_D's": 1.8}}}, {"hop": "from H on metal to a hydroxyl", "saddles_on_the_way": 3, "H_moves_Å": [2.99], "film's_change": {"furthest_move": "O by 1.12 Å", "move_over_0.5_Å": "9 O, 2 Ge and 5 In", "bonds_broken": "7 In–O", "bonds_made": "7 In–O and 2 Ge–O"}, "saddle": {"its_unstable_mode_moves_most": "H", "hydrogen": [{"nearest_O_Å": 1.292, "next_O_Å": 2.65, "between_those_O_Å": 2.86, "nearest_O's_metals": "Ge at 1.79 Å (4 O), In at 2.24 Å (5 O), In at 2.55 Å (6 O)", "Bader_charge_e": 0.18}], "atoms_within_3.5_Å_of_the_moving_H_xyz": "H 0.00 0.00 0.00; O -0.73 -0.63 -0.86; In 0.67 0.80 1.55; Ge -2.25 -1.16 -0.08; In -0.89 1.22 -2.11; O -1.79 1.94 -0.20; In 0.34 -2.72 0.13; O 2.22 -1.98 -0.26; O -2.39 -0.82 1.63; O 0.16 -2.22 2.15; O 0.43 -0.05 -3.19; O -1.83 -2.87 -0.06", "imaginary_wavenumber_cm⁻¹": 939}, "end": {"hydrogen_is": "a hydroxyl", "hydrogen": [{"nearest_O_Å": 1.001, "next_O_Å": 1.62, "between_those_O_Å": 2.61, "nearest_O's_metals": "Ge at 1.91 Å (5 O), In at 2.29 Å (6 O), In at 2.38 Å (5 O)", "Bader_charge_e": 0.63}], "trapped_electrons": {"of_the_highest_filled_level": "In with 3 O has 31% (and gains 0.74 e)"}}, "end_over_the_start_eV": {"r²SCAN": 0.35, "HSE06": 0.24, "DD-PBE0": 0.32, "HISS": 0.58, "HSE06, relaxed": 0.12}, "barrier_eV": {"r²SCAN": 0.87, "HSE06": 0.75, "DD-PBE0": 0.77, "HISS": 0.86, "HSE06, relaxed": 0.75}, "barrier's_range_across_methods": {"eV": 0.12, "percent_of_their_mean": 15}, "zero-point_change_eV": -0.06, "other_saddles_that_slow_it": [{"over_r²SCAN's_highest_eV": {"r²SCAN": -0.09, "HSE06": -0.12, "DD-PBE0": -0.11, "HISS": -0.08}, "imaginary_wavenumber_cm⁻¹": 50, "zero-point_change_eV": 0.05, "prefactor_THz": {"100 °C": 1.6, "250 °C": 2.6, "400 °C": 3.2}}], "rates": {"100 °C": {"prefactor_THz": 52.0, "log10_of_the_rate_per_second": {"r²SCAN": 1.5, "HSE06": 3.3, "DD-PBE0": 3.0, "HISS": 1.6, "HSE06, relaxed": 3.4}, "range_in_decades": 1.9, "H's_rate_over_D's": 1.4}, "250 °C": {"prefactor_THz": 27.0, "log10_of_the_rate_per_second": {"r²SCAN": 4.7, "HSE06": 6.0, "DD-PBE0": 5.8, "HISS": 4.7, "HSE06, relaxed": 6.0}, "range_in_decades": 1.3, "H's_rate_over_D's": 1.3}, "400 °C": {"prefactor_THz": 20.0, "log10_of_the_rate_per_second": {"r²SCAN": 6.4, "HSE06": 7.4, "DD-PBE0": 7.3, "HISS": 6.5, "HSE06, relaxed": 7.5}, "range_in_decades": 1.0, "H's_rate_over_D's": 1.3}}, "notes": ["At the end, in r²SCAN and HSE06, the highest filled level lies over the conduction edge or within 0.3 eV of it, so in a larger cell the band may take its electrons.", "Its rates, and H's over D's (in r²SCAN), count the other saddle given too, while the barrier and the prefactor beside them are those of r²SCAN's highest alone. A height over it is from single points at both saddles, as the search left them, with spin tested only at a narrow gap. Relaxed HSE06 takes HSE06's."]}, {"hop": "from H on metal to a hydroxyl", "saddles_on_the_way": 1, "H_moves_Å": [2.3], "film's_change": {"furthest_move": "In by 0.64 Å", "move_over_0.5_Å": "3 In", "bonds_broken": "1 In–O", "bonds_made": "1 In–O"}, "saddle": {"its_unstable_mode_moves_most": "H", "hydrogen": [{"nearest_O_Å": 1.444, "next_O_Å": 2.3, "between_those_O_Å": 2.76, "nearest_O's_metals": "In at 2.10 Å (5 O), In at 2.13 Å (5 O), In at 2.18 Å (6 O)", "its_metals": "Ge at 1.72 Å (3 O)", "Bader_charge_e": 0.07}], "atoms_within_3.5_Å_of_the_moving_H_xyz": "H 0.00 0.00 0.00; O -0.75 0.95 -0.79; Ge 1.64 -0.50 0.17; O 1.91 1.27 -0.14; In -2.13 -0.53 -1.37; In -0.82 -1.35 2.16; O -1.79 -2.00 0.37; O -0.44 1.58 2.18; O 2.26 -0.99 -1.41; In -1.87 2.26 0.54; O -2.94 0.42 0.45; In 0.33 2.29 -2.04; O -0.86 -1.90 -2.36; In 1.38 2.64 1.39; O 2.72 -1.24 1.40; In 1.00 -1.23 -3.11", "imaginary_wavenumber_cm⁻¹": 1195}, "end": {"hydrogen_is": "a hydroxyl", "hydrogen": [{"nearest_O_Å": 1.014, "next_O_Å": 1.58, "between_those_O_Å": 2.59, "nearest_O's_metals": "In at 2.18 Å (5 O), In at 2.19 Å (4 O), In at 2.27 Å (6 O)", "Bader_charge_e": 0.62}], "trapped_electrons": {"of_the_highest_filled_level": "Ge with 3 O has 21% (and gains 0.90 e), In with 4 O has 10% (and gains 0.26 e)", "closest_of_those_metals": "Ge–In at 2.78 Å, against 3.35 in the perfect film"}}, "end_over_the_start_eV": {"r²SCAN": -0.38, "HSE06": -0.42, "DD-PBE0": -0.4, "HISS": -0.23, "HSE06, relaxed": -0.4}, "barrier_eV": {"r²SCAN": 0.94, "HSE06": 1.05, "DD-PBE0": 1.07, "HISS": 1.29}, "barrier's_range_across_methods": {"eV": 0.35, "percent_of_their_mean": 32}, "zero-point_change_eV": -0.09, "rates": {"100 °C": {"prefactor_THz": 300.0, "log10_of_the_rate_per_second": {"r²SCAN": 1.8, "HSE06": 0.3, "DD-PBE0": 0.0, "HISS": -2.9}, "range_in_decades": 4.7, "H's_rate_over_D's": 3.8}, "250 °C": {"prefactor_THz": 96.0, "log10_of_the_rate_per_second": {"r²SCAN": 4.9, "HSE06": 3.8, "DD-PBE0": 3.6, "HISS": 1.6}, "range_in_decades": 3.3, "H's_rate_over_D's": 2.3}, "400 °C": {"prefactor_THz": 61.0, "log10_of_the_rate_per_second": {"r²SCAN": 6.7, "HSE06": 5.9, "DD-PBE0": 5.7, "HISS": 4.2}, "range_in_decades": 2.6, "H's_rate_over_D's": 1.9}}, "notes": ["At the saddle, relaxing in HSE06 led to another structure, with a move of 0.6 Å, so that has no value."]}]}], "note_on_the_runs": "A run of rough relaxations has up to four, with the time of all and the steps of the longest.", "run_times": ["rough r²SCAN relaxations of a search, in our DFT code, 9 runs (155 atoms): 349 to 2,181 s each on 4 vCPUs (AMD EPYC, Intel Xeon).", "rough r²SCAN bands, with their saddles and descents, in our DFT code, 39 runs (155 atoms): 160 to 6,974 s each on 4 vCPUs (AMD EPYC, Intel Xeon).", "r²SCAN saddle search and single point, in our DFT code, 4 runs (155 atoms): 275 to 438 s each on 8 vCPUs (AMD EPYC, Intel Xeon).", "single points in HSE06, DD-PBE0, HISS, with the search for lower states, in our DFT code, 6 runs (155 atoms): 39 to 56 s each on one H100.", "HSE06 saddle search and single point, in our DFT code, 3 runs (155 atoms): 28 to 60 s each on one H100.", "r²SCAN relaxation and single point, in our DFT code, 3 runs (155 atoms): 195 to 360 s each on 8 vCPUs (AMD EPYC, Intel Xeon).", "HSE06 relaxation and single point, in our DFT code, 3 runs (155 atoms): 26 to 47 s each on one H100.", "the whole cell's rough r²SCAN force constants, by finite differences, in our DFT code, 5 runs (155 atoms): 150 to 173 s each on one H100.", "single points in r²SCAN, HSE06, DD-PBE0, HISS, with the search for lower states, in our DFT code, 3 runs (155 atoms): 41 to 98 s each on one H100."]}